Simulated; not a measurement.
{"series": "The 180° wall on (110), with the tetragonal pattern reversed and the polar layers in register, moving so that the threefold oxygens pass through the cations' plane, into the next tetrahedron along c, in Hf₀.₅Zr₀.₅O₂ (ordered, in planes that alternate along c), on its own relaxed lattice, with a defect at (0, 0, 0) and (0.25, −0.25, −0.25) of the non-polar parent's cell, in a supercell of 216 sites", "what_changes": "the defect", "about": "These values are gathered from the members' own records, and the series may have further members that aren't given here. A pair of members is compared in the methods that have both. The methods disagree on it if two put it in opposite orders, each by more than any stated margin, and it's otherwise too close to tell if one is within that margin. Signs are counted likewise. A percentage is null where the mean size is within the margin. Agreement between methods doesn't show that they're right.", "quantities": [{"quantity": "the defect's binding energy to the wall, in eV", "methods_and_checks": ["Plane-wave PAW DFT at 0 K in the DFT code. The structures are r²SCAN+rVV10's, and the other methods are single points on those, scaled to their own lattices. No measured binding energy was found. In cells of 1.5 to 2.25 times the area, those of 54 cases in wurtzites changed on average by 7% of their mean size (one more took another form), three in PbTiO₃ by 27% and nine in HfO₂ by 23%."], "members": [{"member": "La in place of Hf paired with a vacancy of O, with a charge of +1", "note": "In 1 of the 6 relaxed structures, which are marked below, a host atom lies over 1 Å from its place in the clean cell, so the defect has changed its form there. Any value that rests on them includes that change, which in so narrow a cell can take in a whole layer of oxygen. Such a layer can be half reversed, so the wall's stated distances are then only nominal, a lower form at one place may have been refused as another's, and one step's barrier isn't like for like with other defects'. At 1 of its places the flat wall was no minimum, and all or part of it moved with no barrier. The clean barrier in this cell is 20% above that of the same wall in its narrowest cell, for equal areas. At its lowest place the wall is partway through a step. Holding it there costs more for a larger area, so the binding depends on the defects' spacing.", "r²SCAN+rVV10": 0.642, "r²SCAN": 0.66, "PBEsol": 0.627, "LDA": 0.647, "HSE06": 0.712}, {"member": "Y in place of Hf paired with a vacancy of O, with a charge of +1", "note": "In 1 of the 6 relaxed structures, which are marked below, a host atom lies over 1 Å from its place in the clean cell, so the defect has changed its form there. Any value that rests on them includes that change, which in so narrow a cell can take in a whole layer of oxygen. Such a layer can be half reversed, so the wall's stated distances are then only nominal, a lower form at one place may have been refused as another's, and one step's barrier isn't like for like with other defects'. At 1 of its places the flat wall was no minimum, and all or part of it moved with no barrier. The clean barrier in this cell is 20% above that of the same wall in its narrowest cell, for equal areas. At its lowest place the wall is partway through a step. Holding it there costs more for a larger area, so the binding depends on the defects' spacing.", "r²SCAN+rVV10": 0.692, "r²SCAN": 0.707, "PBEsol": 0.651, "LDA": 0.671, "HSE06": 0.743}], "agreement": {"margin": 0.02, "all methods": {"on_each_member's_sign": {"agree": 2, "disagree": 0}, "on_each_pair's_order": {"agree": 1, "disagree": 0}}, "r²SCAN against r²SCAN+rVV10": {"on_each_member's_sign": {"agree": 2, "disagree": 0}, "on_each_pair's_order": {"agree": 1, "disagree": 0}, "mean_difference": 0.0165, "mean_absolute_difference_as_percent_of_the_mean_size": 2.5, "mean_absolute_difference_in_changes_between_members_as_percent_of_their_mean_size": 6.0}, "PBEsol against r²SCAN+rVV10": {"on_each_member's_sign": {"agree": 2, "disagree": 0}, "on_each_pair's_order": {"agree": 1, "disagree": 0}, "mean_difference": -0.028, "mean_absolute_difference_as_percent_of_the_mean_size": 4.2, "mean_absolute_difference_in_changes_between_members_as_percent_of_their_mean_size": 52.0}, "LDA against r²SCAN+rVV10": {"on_each_member's_sign": {"agree": 2, "disagree": 0}, "on_each_pair's_order": {"agree": 1, "disagree": 0}, "mean_difference": -0.008, "mean_absolute_difference_as_percent_of_the_mean_size": 1.9, "mean_absolute_difference_in_changes_between_members_as_percent_of_their_mean_size": 52.0}, "HSE06 against r²SCAN+rVV10": {"on_each_member's_sign": {"agree": 2, "disagree": 0}, "on_each_pair's_order": {"agree": 1, "disagree": 0}, "mean_difference": 0.0605, "mean_absolute_difference_as_percent_of_the_mean_size": 9.1, "mean_absolute_difference_in_changes_between_members_as_percent_of_their_mean_size": 38.0}}}, {"quantity": "the highest climb to pass the defect, in the harder direction, less the clean wall's barrier, in eV", "methods_and_checks": ["Plane-wave PAW DFT at 0 K in the DFT code. The structures are r²SCAN+rVV10's, and the other methods are single points on those, scaled to their own lattices. These barriers are for a periodic cell, and none has been checked against a measurement. In AlN eight defects' effects on one changed by 100% of their mean size, on average, in a cell of twice the area."], "members": [{"member": "La in place of Hf paired with a vacancy of O, with a charge of +1", "note": "In 1 of the 6 relaxed structures, which are marked below, a host atom lies over 1 Å from its place in the clean cell, so the defect has changed its form there. Any value that rests on them includes that change, which in so narrow a cell can take in a whole layer of oxygen. Such a layer can be half reversed, so the wall's stated distances are then only nominal, a lower form at one place may have been refused as another's, and one step's barrier isn't like for like with other defects'. At 1 of its places the flat wall was no minimum, and all or part of it moved with no barrier. The clean barrier in this cell is 20% above that of the same wall in its narrowest cell, for equal areas. At its lowest place the wall is partway through a step. Holding it there costs more for a larger area, so the binding depends on the defects' spacing. Switching carries one part of the defect along, and a wall that leaves it behind wasn't calculated.", "r²SCAN+rVV10": 1.224, "r²SCAN": 1.202, "PBEsol": 1.118, "LDA": 1.176, "HSE06": 1.252}, {"member": "Y in place of Hf paired with a vacancy of O, with a charge of +1", "note": "In 1 of the 6 relaxed structures, which are marked below, a host atom lies over 1 Å from its place in the clean cell, so the defect has changed its form there. Any value that rests on them includes that change, which in so narrow a cell can take in a whole layer of oxygen. Such a layer can be half reversed, so the wall's stated distances are then only nominal, a lower form at one place may have been refused as another's, and one step's barrier isn't like for like with other defects'. At 1 of its places the flat wall was no minimum, and all or part of it moved with no barrier. The clean barrier in this cell is 20% above that of the same wall in its narrowest cell, for equal areas. At its lowest place the wall is partway through a step. Holding it there costs more for a larger area, so the binding depends on the defects' spacing. Switching carries one part of the defect along, and a wall that leaves it behind wasn't calculated.", "r²SCAN+rVV10": 1.092, "r²SCAN": 1.08, "PBEsol": 1.002, "LDA": 1.048, "HSE06": 1.137}], "agreement": {"margin": 0.02, "all methods": {"on_each_member's_sign": {"agree": 2, "disagree": 0}, "on_each_pair's_order": {"agree": 1, "disagree": 0}}, "r²SCAN against r²SCAN+rVV10": {"on_each_member's_sign": {"agree": 2, "disagree": 0}, "on_each_pair's_order": {"agree": 1, "disagree": 0}, "mean_difference": -0.017, "mean_absolute_difference_as_percent_of_the_mean_size": 1.5, "mean_absolute_difference_in_changes_between_members_as_percent_of_their_mean_size": 7.6}, "PBEsol against r²SCAN+rVV10": {"on_each_member's_sign": {"agree": 2, "disagree": 0}, "on_each_pair's_order": {"agree": 1, "disagree": 0}, "mean_difference": -0.098, "mean_absolute_difference_as_percent_of_the_mean_size": 8.5, "mean_absolute_difference_in_changes_between_members_as_percent_of_their_mean_size": 12.1}, "LDA against r²SCAN+rVV10": {"on_each_member's_sign": {"agree": 2, "disagree": 0}, "on_each_pair's_order": {"agree": 1, "disagree": 0}, "mean_difference": -0.046, "mean_absolute_difference_as_percent_of_the_mean_size": 4.0, "mean_absolute_difference_in_changes_between_members_as_percent_of_their_mean_size": 3.0}, "HSE06 against r²SCAN+rVV10": {"on_each_member's_sign": {"agree": 2, "disagree": 0}, "on_each_pair's_order": {"agree": 1, "disagree": 0}, "mean_difference": 0.0365, "mean_absolute_difference_as_percent_of_the_mean_size": 3.2, "mean_absolute_difference_in_changes_between_members_as_percent_of_their_mean_size": 12.9}}}]}